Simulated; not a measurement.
{"property": "nucleation of a metal on a surface: a small cluster, flat against heaped", "metal": "Cu", "atoms": 3, "substrate": "monolayer MoTe₂", "series": ["Cu clusters on monolayer MoTe₂, by the number of atoms", "Clusters of 3 atoms on monolayer MoTe₂, by the metal", "Clusters of 3 Cu atoms, by the substrate"], "slab": "It's one free-standing layer. Its cell has 48 atoms.", "method": "Plane-wave PAW DFT, with a dipole correction, a 2×2 k-mesh and 0.03 eV of Gaussian smearing, from which the energies are extrapolated to none. r²SCAN+rVV10 (cutoff 450 eV) chose the structures. PBEsol (420 eV) and rev-vdW-DF2 (420 eV) relaxed those again wherever they give a value, with no wider search. Each of these has its own lattice constant. In the DFT code each final energy had a search for lower electronic states with collinear spins, which doesn't try every magnetic order. There is no spin–orbit, zero-point or thermal term, and no vibrations were calculated. The free atom is in each method's lowest state, which needn't be the real atom's.", "search": "The learned potentials PET-MAD-S v1.6.0 and PET-OMat-S v1.0.0 (with D3) and a third one relaxed 370 random, grown and altered starts, and any that split or came within 4.3 Å of its periodic image was dropped. r²SCAN+rVV10 at 450 eV on a 1×1 k-mesh shifted off Γ began to relax 14 of their low structures, and went on with 6, of which 3 had the full settings. A potential also chose some of the relaxations' steps, but every structure here ends on DFT's own forces (at most 0.06 eV/Å, or 0.08 in the other relaxed methods).", "definitions": "A cluster is heaped if an atom sits on top of others, or stands over 1.2 Å above one and clearly further from the slab, so an upright one counts. Any other is called flat, and can be tilted, puckered or even three-dimensional. Either may be a saddle. One under which a bond of the slab has parted counts apart, as reacted. Reactions, alloying and defects weren't searched for. But for their difference, the energies are of the lower of flat and heaped, and a positive binding is a gain.", "known_errors": "This method missed our own marks against measurements. In r²SCAN+rVV10, dimers' binding on metals had a median error of 47% (0.09 eV; always guessing the measured median gives 34%), too strong in 6 of 14, with the right sign in 10 of 11 changes over 0.1 eV. Lone atoms' binding, nearly all on metals, had a median error of 26% (0.53 eV; always guessing the measured median gives 15%), too strong in 21 of 26, with the right sign in 48 of 62 changes over 0.1 eV. Whether the flat cluster of six is the lower gave the observed wetting in 50 of 59 pairs, and wrongly said 'wets' in 9 and 'does not wet' in 0, while guessing that metals alone are wetted gets 50. No nitride, silica or passivated face was among these. A search of twice the effort from another seed, on 25 random pairs of this sort, ended over 0.1 eV lower for 8 of 129 structures and as much higher for 1 (by at most 1.2 eV, or 11% of that one's binding against free atoms). It found 6 forms that the first hadn't, and missed 3. With a denser mesh (and a metal one layer thicker) or a wider sheet, the binding per atom of 12 clusters of four against free atoms moved by at most 0.09 eV (2%). Heaped less flat moved by at most 0.11 eV (10% of its mean size), but for one case whose new search missed the lowest heap, by 2.0 eV.", "energies_eV": {"heaped less flat, for the whole cluster (positive if flat is lower)": {"r²SCAN+rVV10": -0.23, "PBEsol": -0.4, "rev-vdW-DF2": -0.28}, "binding per atom, against lone adatoms": {"r²SCAN+rVV10": 0.48, "PBEsol": 0.52, "rev-vdW-DF2": 0.58}, "binding of the last atom, against a lone adatom": {"r²SCAN+rVV10": 0.91, "PBEsol": 0.87, "rev-vdW-DF2": 0.94}, "energy per atom over the bulk metal": {"r²SCAN+rVV10": 1.9, "PBEsol": 1.81, "rev-vdW-DF2": 1.66}, "binding per atom, against free atoms": {"r²SCAN+rVV10": 2.24, "PBEsol": 2.27, "rev-vdW-DF2": 1.94}}, "agreement_on_the_sign": {"heaped less flat, for the whole cluster (positive if flat is lower)": "all 3 methods agree", "binding per atom, against lone adatoms": "all 3 methods agree"}, "structures_in_r²SCAN+rVV10": {"surface_cell_ang": [[14.16, 0.0], [7.08, 12.26]], "flat": {"shape": "planar", "raised_atoms": 0, "distances_between_neighbours_ang": [2.31, 2.31, 2.31], "each_atom's_nearest_in_the_slab_ang": ["Te 2.48", "Te 2.49", "Te 2.48"], "heights_over_the_clean_slab's_highest_atom_but_H_ang": [2.28, 2.36, 2.28], "largest_move_of_a_slab_atom_but_H_ang": 0.21, "bader_charge_e": 0.26, "atoms'_Hirshfeld_moments_muB": [0.0, 0.0, 0.0], "moment_of_the_cell_muB": 1.0, "highest_filled_and_lowest_empty_level_on_the_mesh_from_the_vacuum_eV": [-4.04, -3.62], "binding_within_the_cluster_lifted_off_and_frozen_eV": 3.93, "binding_of_that_frozen_cluster_to_the_slab_eV": 2.54, "distance_to_its_periodic_image_ang": 11.8, "atoms_from_its_middle_ang": ["Cu 0.00 -1.33 -0.03", "Cu 1.15 0.67 0.05", "Cu -1.16 0.67 -0.03"], "nearest_slab_atoms_ang": ["Te 0.06 -2.02 -2.41", "Te -1.72 1.06 -2.41", "Te 1.97 1.14 -2.26"]}, "heaped": {"shape": "planar", "raised_atoms": 1, "distances_between_neighbours_ang": [2.29, 2.32, 2.38], "each_atom's_nearest_in_the_slab_ang": ["Te 2.57, Te 2.94, Te 2.94", "Te 4.01", "Te 2.49, Te 2.56, Te 2.56"], "heights_over_the_clean_slab's_highest_atom_but_H_ang": [1.92, 3.52, 1.31], "largest_move_of_a_slab_atom_but_H_ang": 0.15, "bader_charge_e": 0.18, "atoms'_Hirshfeld_moments_muB": [0.1, 0.0, 0.0], "moment_of_the_cell_muB": 1.0, "highest_filled_and_lowest_empty_level_on_the_mesh_from_the_vacuum_eV": [-3.82, -3.62], "binding_within_the_cluster_lifted_off_and_frozen_eV": 3.95, "binding_of_that_frozen_cluster_to_the_slab_eV": 2.76, "distance_to_its_periodic_image_ang": 12.2, "atoms_from_its_middle_ang": ["Cu -1.15 -0.67 -0.33", "Cu 0.31 0.18 1.27", "Cu 0.84 0.49 -0.94"], "nearest_slab_atoms_ang": ["Te 2.71 1.56 -2.18", "Te -1.08 1.58 -2.23", "Te 0.83 -1.72 -2.23", "Te -2.70 -1.56 -2.17", "Mo 0.83 0.48 -3.91"]}}, "lone_adatom": {"binding_against_the_free_atom_eV": {"r²SCAN+rVV10": 1.75, "PBEsol": 1.75, "rev-vdW-DF2": 1.35}, "in_r²SCAN+rVV10": {"each_atom's_nearest_in_the_slab_ang": ["Te 2.47, Te 2.47, Te 2.47"], "heights_over_the_clean_slab's_highest_atom_but_H_ang": [1.22], "largest_move_of_a_slab_atom_but_H_ang": 0.13, "bader_charge_e": 0.14, "atoms'_Hirshfeld_moments_muB": [0.2], "moment_of_the_cell_muB": 1.0, "highest_filled_and_lowest_empty_level_on_the_mesh_from_the_vacuum_eV": [-4.09, -3.74]}}, "free_atom's_unpaired_electrons": {"r²SCAN+rVV10": 1.0, "PBEsol": 1.0, "rev-vdW-DF2": 1.0, "HSE06+D3(BJ)": 1.0}, "bulk_metal_cohesive_energy_eV": {"r²SCAN+rVV10": 4.14, "PBEsol": 4.08, "rev-vdW-DF2": 3.6}, "clean_slab_in_r²SCAN+rVV10": {"band_edges_from_the_vacuum_on_a_3x3_mesh_through_Gamma_eV": [-5.07, -3.9]}, "other_runs": "Those of the lone adatom, the clean slab and the other references are in this pair's record of two atoms, and each smaller cluster's in its own.", "run_times": ["relaxations with a learned potential, and not DFT, 4 runs (51 atoms): 1 to 12 s each on one shared H100.", "search for a cluster's structures on the learned potential PET-MAD-S v1.6.0 (51 atoms): 166 s on 8 vCPUs (AMD EPYC).", "search for a cluster's structures on the learned potential PET-OMat-S v1.0.0 (51 atoms): 159 s on 8 vCPUs (AMD EPYC).", "r²SCAN+rVV10 points of a first look at a cluster, in the DFT code, 7 runs (51 atoms): 99 to 381 s each on 8 vCPUs (AMD EPYC, AMD EPYC 9755, Intel Xeon).", "r²SCAN+rVV10 points of a first look at a cluster (first steps chosen on PET-OMat-S v1.0.0, corrected to them), in the DFT code, 2 runs (51 atoms): 359 to 589 s each on 8 vCPUs (Intel Xeon).", "r²SCAN+rVV10 points of a first look at a cluster (first steps chosen on PET-MAD-S v1.6.0, corrected to them), in the DFT code, 5 runs (51 atoms): 137 to 301 s each on 8 vCPUs (AMD EPYC, Intel Xeon).", "r²SCAN+rVV10 points that relax a cluster, in the DFT code, 4 runs (51 atoms): 226 to 1,021 s each on 8 vCPUs (AMD EPYC, AMD EPYC 9755, Intel Xeon).", "r²SCAN+rVV10 points that relax a cluster (first steps chosen on PET-MAD-S v1.6.0, corrected to them), in the DFT code (51 atoms): 810 s on 8 vCPUs (Intel Xeon).", "r²SCAN+rVV10 points that relax a cluster, with the search for lower states, in the DFT code, 3 runs (51 atoms): 356 to 722 s each on 16 vCPUs (AMD EPYC, Intel Xeon, Intel Xeon 6975P-C).", "PBEsol points that relax a cluster, with the search for lower states, in the DFT code, 2 runs (51 atoms): 318 to 443 s each on 16 vCPUs (AMD EPYC).", "rev-vdW-DF2 points that relax a cluster, with the search for lower states, in the DFT code, 2 runs (51 atoms): 456 to 773 s each on 16 vCPUs (AMD EPYC 9755, Intel Xeon).", "r²SCAN+rVV10 single points of a cluster lifted off its slab, with the search for lower states, in the DFT code, 2 runs (3 atoms): 86 to 339 s each on 8 vCPUs (AMD EPYC 9755, Intel Xeon)."]}